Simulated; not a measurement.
{"series": "Wet etching by H₃O⁺ (hydrolysis), with no further water molecules: Si–OSi(OH)₃, with OH or F on the centre", "what_changes": "the number of F groups on the centre", "about": "These values are gathered from the members' own records, and the series may have further members that aren't given here. A pair of members is compared in the methods that have both. The methods disagree on it if two put it in opposite orders, each by more than any stated margin, and it's otherwise too close to tell if one is within that margin. Signs are counted likewise. A percentage is null where the mean size is within the margin. Agreement between methods doesn't show that they're right.", "quantities": [{"quantity": "the free-energy barrier at 25 °C, in kJ/mol, as the largest rise from the separate reactants, their complex or an intermediate", "methods_and_checks": ["Each cluster is a free molecule, whose name gives the bond that breaks after a dash, or as atoms 1 and 2 of its SMILES, and one step's rate isn't a film's etch rate. The functionals' values are def2-TZVPD single points by PySCF 2.15.1, in SMD water unless another continuum is named, on B3LYP-D4's structures, which a learned potential proposed, and with B3LYP-D4's vibrations. Any CCSD(T) is Psi4 1.11's DLPNO, with MP2's correction to the basis limit and ωB97M-V's solvation. The separate reactants are the cluster alone, and the etchant with its waters, each at 1 mol/L but for water, which is pure. Every method's barrier is along the path whose top is the lowest found by ωB97M-V, though it may start from a minimum beside that path, and every method's highest free energy is on that same path, which needn't be the lowest by the other methods. These calculations missed their check against measurements. ωB97M-V's barriers are 13 kJ/mol (17%) off on average for molecules in water, and order 49 of 53 clearly different pairs rightly, but its differences are about as far off as the measured ones are large. Against films' etch rates it's 27 kJ/mol (30%) off for Si, Ge and their compounds, and 44 (54%) too low for metals' oxides. It orders only 24 of 35 clear pairs of films rightly, and wrongly makes nitride faster than silica in dilute HF, and Ge slower than Si in H₂O₂.", "The continuum alone hydrates a small ion too weakly, so with few waters the separate reactants lie too high, by tens of kJ/mol where there are none, and the levels above them are too low. The barrier can still be much higher, with so little water to carry a proton or hydrate the group that leaves.", "Water's own path also runs in such a bath, so a barrier above water's doesn't mean that this etchant slows the step."], "members": [{"member": "Si(OH)₃–OSi(OH)₃", "note": "Associative.", "ωB97M-V": 87.8, "PBE0-D3(BJ)": 98.1, "r²SCAN-D4": 95.9, "LC-ωPBE-D3(BJ)": 93.1, "CCSD(T)": 91.8, "ωB97M-V in C-PCM": 78.4}, {"member": "Si(OH)₂F–OSi(OH)₃", "note": "Associative.", "ωB97M-V": 92.1, "PBE0-D3(BJ)": 103.8, "r²SCAN-D4": 99.4, "LC-ωPBE-D3(BJ)": 97.2, "CCSD(T)": 97.7, "ωB97M-V in C-PCM": 90.4}, {"member": "SiF₃–OSi(OH)₃", "note": "Associative.", "ωB97M-V": 109.7, "PBE0-D3(BJ)": 111.0, "r²SCAN-D4": 108.7, "LC-ωPBE-D3(BJ)": 113.1, "CCSD(T)": 117.0, "ωB97M-V in C-PCM": 89.9}], "agreement": {"margin": 4.0, "all methods": {"on_each_member's_sign": {"agree": 3, "disagree": 0}, "on_each_pair's_order": {"agree": 1, "disagree": 0, "too_close_to_tell": 2}}, "PBE0-D3(BJ) against ωB97M-V": {"on_each_member's_sign": {"agree": 3, "disagree": 0}, "on_each_pair's_order": {"agree": 3, "disagree": 0}, "mean_difference": 7.77, "mean_absolute_difference_as_percent_of_the_mean_size": 8.0, "mean_absolute_difference_in_changes_between_members_as_percent_of_their_mean_size": 47.5}, "r²SCAN-D4 against ωB97M-V": {"on_each_member's_sign": {"agree": 3, "disagree": 0}, "on_each_pair's_order": {"agree": 2, "disagree": 0, "too_close_to_tell": 1}, "mean_difference": 4.8, "mean_absolute_difference_as_percent_of_the_mean_size": 5.7, "mean_absolute_difference_in_changes_between_members_as_percent_of_their_mean_size": 41.6}, "LC-ωPBE-D3(BJ) against ωB97M-V": {"on_each_member's_sign": {"agree": 3, "disagree": 0}, "on_each_pair's_order": {"agree": 3, "disagree": 0}, "mean_difference": 4.6, "mean_absolute_difference_as_percent_of_the_mean_size": 4.8, "mean_absolute_difference_in_changes_between_members_as_percent_of_their_mean_size": 8.7}, "CCSD(T) against ωB97M-V": {"on_each_member's_sign": {"agree": 3, "disagree": 0}, "on_each_pair's_order": {"agree": 3, "disagree": 0}, "mean_difference": 5.63, "mean_absolute_difference_as_percent_of_the_mean_size": 5.8, "mean_absolute_difference_in_changes_between_members_as_percent_of_their_mean_size": 15.1}, "ωB97M-V in C-PCM against ωB97M-V": {"on_each_member's_sign": {"agree": 3, "disagree": 0}, "on_each_pair's_order": {"agree": 2, "disagree": 0, "too_close_to_tell": 1}, "mean_difference": -10.3, "mean_absolute_difference_as_percent_of_the_mean_size": 10.7, "mean_absolute_difference_in_changes_between_members_as_percent_of_their_mean_size": 82.6}}}, {"quantity": "the path's highest free energy above the separate reactants at 25 °C, in kJ/mol", "methods_and_checks": ["Each cluster is a free molecule, whose name gives the bond that breaks after a dash, or as atoms 1 and 2 of its SMILES, and one step's rate isn't a film's etch rate. The functionals' values are def2-TZVPD single points by PySCF 2.15.1, in SMD water unless another continuum is named, on B3LYP-D4's structures, which a learned potential proposed, and with B3LYP-D4's vibrations. Any CCSD(T) is Psi4 1.11's DLPNO, with MP2's correction to the basis limit and ωB97M-V's solvation. The separate reactants are the cluster alone, and the etchant with its waters, each at 1 mol/L but for water, which is pure. Every method's barrier is along the path whose top is the lowest found by ωB97M-V, though it may start from a minimum beside that path, and every method's highest free energy is on that same path, which needn't be the lowest by the other methods. These calculations missed their check against measurements. ωB97M-V's barriers are 13 kJ/mol (17%) off on average for molecules in water, and order 49 of 53 clearly different pairs rightly, but its differences are about as far off as the measured ones are large. Against films' etch rates it's 27 kJ/mol (30%) off for Si, Ge and their compounds, and 44 (54%) too low for metals' oxides. It orders only 24 of 35 clear pairs of films rightly, and wrongly makes nitride faster than silica in dilute HF, and Ge slower than Si in H₂O₂.", "The continuum alone hydrates a small ion too weakly, so with few waters the separate reactants lie too high, by tens of kJ/mol where there are none, and the levels above them are too low. The barrier can still be much higher, with so little water to carry a proton or hydrate the group that leaves.", "Water's own path also runs in such a bath, so a barrier above water's doesn't mean that this etchant slows the step."], "members": [{"member": "Si(OH)₃–OSi(OH)₃", "ωB97M-V": 72.7, "PBE0-D3(BJ)": 72.3, "r²SCAN-D4": 72.8, "LC-ωPBE-D3(BJ)": 74.3, "CCSD(T)": 78.4, "ωB97M-V in C-PCM": 46.1}, {"member": "Si(OH)₂F–OSi(OH)₃", "ωB97M-V": 85.7, "PBE0-D3(BJ)": 87.5, "r²SCAN-D4": 85.9, "LC-ωPBE-D3(BJ)": 88.0, "CCSD(T)": 92.5, "ωB97M-V in C-PCM": 69.8}, {"member": "SiF₃–OSi(OH)₃", "ωB97M-V": 109.7, "PBE0-D3(BJ)": 110.6, "r²SCAN-D4": 108.7, "LC-ωPBE-D3(BJ)": 113.1, "CCSD(T)": 117.0, "ωB97M-V in C-PCM": 89.9}], "agreement": {"margin": 4.0, "all methods": {"on_each_member's_sign": {"agree": 3, "disagree": 0}, "on_each_pair's_order": {"agree": 3, "disagree": 0}}, "PBE0-D3(BJ) against ωB97M-V": {"on_each_member's_sign": {"agree": 3, "disagree": 0}, "on_each_pair's_order": {"agree": 3, "disagree": 0}, "mean_difference": 0.767, "mean_absolute_difference_as_percent_of_the_mean_size": 1.2, "mean_absolute_difference_in_changes_between_members_as_percent_of_their_mean_size": 5.9}, "r²SCAN-D4 against ωB97M-V": {"on_each_member's_sign": {"agree": 3, "disagree": 0}, "on_each_pair's_order": {"agree": 3, "disagree": 0}, "mean_difference": -0.233, "mean_absolute_difference_as_percent_of_the_mean_size": 0.5, "mean_absolute_difference_in_changes_between_members_as_percent_of_their_mean_size": 3.2}, "LC-ωPBE-D3(BJ) against ωB97M-V": {"on_each_member's_sign": {"agree": 3, "disagree": 0}, "on_each_pair's_order": {"agree": 3, "disagree": 0}, "mean_difference": 2.43, "mean_absolute_difference_as_percent_of_the_mean_size": 2.7, "mean_absolute_difference_in_changes_between_members_as_percent_of_their_mean_size": 4.9}, "CCSD(T) against ωB97M-V": {"on_each_member's_sign": {"agree": 3, "disagree": 0}, "on_each_pair's_order": {"agree": 3, "disagree": 0}, "mean_difference": 6.6, "mean_absolute_difference_as_percent_of_the_mean_size": 7.4, "mean_absolute_difference_in_changes_between_members_as_percent_of_their_mean_size": 4.3}, "ωB97M-V in C-PCM against ωB97M-V": {"on_each_member's_sign": {"agree": 3, "disagree": 0}, "on_each_pair's_order": {"agree": 3, "disagree": 0}, "mean_difference": -20.8, "mean_absolute_difference_as_percent_of_the_mean_size": 23.2, "mean_absolute_difference_in_changes_between_members_as_percent_of_their_mean_size": 28.9}}}]}